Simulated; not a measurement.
{"property": "local vibrational modes of a defect", "host": "β-Si₃N₄", "formula": "Si3N4", "defect": "Si on a site of N paired with an interstitial H", "symbol": "Si_N–H_i", "charge": "0", "space_group_of_the_host": "P6_3/m", "series": ["Local modes of an interstitial H paired with another defect, in β-Si₃N₄", "Local modes of Si_N–H_i in β-Si₃N₄, by charge", "Local modes of Si_N–H_i(0) across hosts"], "method": "Every value is calculated by DFT, and not measured, in the plane-wave PAW program VASP 6.6.1, and is in the meta-GGA r²SCAN unless it's under another method's name. The cell has 84 sites, on the lattice of r²SCAN in our DFT code, with one mean-value k-point, a cutoff of 500 eV and the PAW files H_GW, N_GW_new and Si. Each run began with a rough one in PBEsol. The form and spin that it starts from were the lowest at this charge in HSE06, in a search of many sites, shapes and spins in our DFT code, on an earlier build, in which this charge is stable for some Fermi levels. That leaves out states whose carrier spreads into the host's bands. Such a search misses a lower form in about 4% of cases. r²SCAN relaxed that start, and moved the light atom (H#1) by ±0.02 Å along three axes. The other force constants began as the perfect supercell's in r²SCAN, with guessed springs for new bonds. Those that a local mode needs were then calculated, by further moves along it, until at least 95% of it lay along calculated moves. That analysis is by our own code. To compare methods, the screened hybrid HSE06 and the GGAs PBEsol and RPBE were each set to relax the defect in that cell, and to move it there along the highest of those modes, up to three (only the highest of a degenerate set), allowing for a small change in their shape. All keep that one lattice. Each method's own would change its values. A stretch's anharmonic levels solve Schrödinger's equation on r²SCAN's curve along that mode alone. That leaves out its coupling to bends, rotation and the neighbours' own motion, which matters most for H between two atoms or in a strong hydrogen bond. There is no dispersion term, spin–orbit coupling, temperature or zero-point expansion of the lattice.", "lab_check": "For modes of H, r²SCAN passed a check against 43 measured lines, mostly stretches, in Si, Ge, III–V and II–VI compounds and oxides. Taking the anharmonic fundamental where one is given, it was 3.3% off on average and 12% at worst, and its changes between defects in one host were 15% off, with the right sign in all 61 that were over 3%. Ten of those stretches have only a harmonic value, which was 5% too high on average. With the same anharmonic shifts, HSE06 was about 4% off (mostly too high), PBEsol 6% (mostly too low) and RPBE 3%. Over both H and heavier atoms, 45 isotope shifts were 4.6% off. Most of the measured lines were read in abstracts, reviews and tables, and no mode in a gap of the host's bands was among them.", "known_error": "In 95 defects in oxides, nitrides and other crystals with wide gaps, a cell of about twice this size changed local modes by 0.5% on average and 2.6% at most, but for one that relaxed otherwise. A 2×2×2 k-mesh changed those of about 120 defects by 0.2% on average and 3% at most. Harder PAW files at 950 eV changed 115 defects' modes by 0.5% on average and 7% at most. Moving every atom changed three defects' by at most 0.2%. A mode near a band's edge can count as local in one cell and not in another, and one can be missed if it's weakly localised, above all in a gap, or if it lies mostly on a displaced neighbour. Under 1,000 cm⁻¹ HSE06's values, which come from its forces, are now and then rough. ", "definitions": "A local mode here lies outside the perfect crystal's phonon bands (over 1% above their top, or in a gap and 2.5% clear of them), and has at least 30% of its kinetic energy on the light atoms and their neighbours. The defect's other atoms may have modes of their own, which are given apart, and only where they were calculated and lie over 2% above the bands. The point group is that of the atoms within about 3 Å of the defect, to 0.05 Å. Modes that it makes degenerate are given as one, at their mean, since the cell's shape and its k-points can split them, and can lower the point group too. Wavenumbers are harmonic unless they're called anharmonic, and are for each element's commonest isotope. Whether a mode shows in infrared absorption or Raman scattering isn't calculated. A light atom's force constants and own wavenumbers are with every other atom held, along its three principal axes, and aren't lines of a spectrum. Its quartiles are those of the wavenumbers among which its kinetic energy along that axis is shared once all atoms move. Inside the host's bands these are rough, since they rest mostly on the perfect crystal's force constants, and are no sharp lines. A small v is a vacancy.", "notes": ["PBEsol has no value for a mode that may mix strongly with others in that method, or that it found unstable."], "structure_in_r²SCAN": {"shape": "One Si lies 0.61 Å from a 3-fold site of N, with 1 H at 1.48 Å and 3 Si at 2.12 to 2.14 Å. One H lies between the sites, with 1 Si at 1.48 Å. Those two atoms are 1.48 Å apart.", "point_group": "C1, but within 0.15 Å of Cs", "atoms_Å": {"H#1": "0.000 0.000 0.000", "Si#2": "-1.478 -0.005 0.005"}, "largest_force_left_eV/Å": 0.004}, "electrons_in_r²SCAN": {"net_spin_μB": 0, "least_gap_within_one_spin_at_the_k_point_eV": 4.34, "energies_of_other_net_spins_above_it_unrelaxed_eV": {"2 μB": 4.0}}, "top_of_the_host's_phonon_bands_in_r²SCAN": "1121 cm⁻¹, from the force constants of a perfect cell of 168 sites. Those lack the long-range field of the longest longitudinal optical waves, which may lie higher, or in a gap. Without that field a gap among the optical bands can also close, and a mode in it then isn't listed.", "local_modes": [{"r²SCAN_wavenumber_cm⁻¹": 2257, "degeneracy": 1, "lies": "101% above the host's phonon bands", "motion": "It mainly stretches Si#2–H#1.", "shares_of_its_kinetic_energy": {"H#1": 0.97, "Si#2": 0.03}, "moves_for_a_longest_of_1": {"H#1": "1.00 0.01 0.00"}, "changes_of_bonds_with_those_moves": {"H#1–Si#2": 1.03}, "direction_of_H#1's_move": "90° from the c axis", "isotopes_in_r²SCAN": [{"change": "D in place of H at H#1", "wavenumber_cm⁻¹": 1622, "shift_cm⁻¹": -635.6, "ratio_of_H's_to_D's": 1.392}, {"change": "³⁰Si in place of ²⁸Si at Si#2", "wavenumber_cm⁻¹": 2255, "shift_cm⁻¹": -2.3}], "anharmonic_in_r²SCAN": {"fundamental_cm⁻¹": 2196, "change_from_the_harmonic_%": -2.7, "first_overtone_cm⁻¹": 4334, "fundamental_with_D_cm⁻¹": 1590, "ratio_of_H's_to_D's": 1.381, "change_in_Si#2–H#1_in_Å_and_energy_in_eV": ["-0.315 1.487", "-0.158 0.288", "0.000 0.000", "0.158 0.182", "0.315 0.596", "0.473 1.116"]}, "by_method_cm⁻¹": {"r²SCAN": 2257, "HSE06": 2265, "PBEsol": 2158, "RPBE": 2240}, "methods'_range_as_%_of_their_mean": 4.8}, {"r²SCAN_wavenumber_cm⁻¹": 820, "degeneracy": 1, "lies": "in the gap between the host's phonon bands, from 735 to 854 cm⁻¹", "motion": "H#1 moves across its bond to Si#2: a bend, or wag.", "shares_of_its_kinetic_energy": {"H#1": 0.67, "Si#2": 0.07}, "moves_for_a_longest_of_1": {"H#1": "0.01 -1.00 0.01", "Si#2": "0.00 0.06 0.00"}, "direction_of_H#1's_move": "89° from the c axis", "isotopes_in_r²SCAN": [{"change": "D in place of H at H#1", "no_value": "It then mixes with other modes, or no longer counts as local."}], "by_method_cm⁻¹": {"r²SCAN": 820, "HSE06": 801, "RPBE": 794}, "methods'_range_as_%_of_their_mean": 3.2}], "light_atoms_in_r²SCAN": [{"atom": "H#1", "neighbours_Å": {"Si#2": 1.478}, "principal_axes": [{"axis": "-1.00 -0.01 0.00", "force_constant_eV/Å²": 18.3, "own_wavenumber_cm⁻¹": 2223, "quartiles_cm⁻¹": [2260, 2260, 2260]}, {"axis": "-0.01 1.00 -0.02", "force_constant_eV/Å²": 2.46, "own_wavenumber_cm⁻¹": 814, "quartiles_cm⁻¹": [820, 820, 820]}, {"axis": "0.00 0.02 1.00", "force_constant_eV/Å²": 1.49, "own_wavenumber_cm⁻¹": 634, "quartiles_cm⁻¹": [630, 650, 660]}], "harmonic_zero_point_energy_saved_by_D_meV": 66}], "bonds_by_method_Å": {"H#1–Si#2": {"r²SCAN": 1.478, "HSE06": 1.479, "PBEsol": 1.497, "RPBE": 1.482}}, "host_crystal": {"primitive_cell_Å": ["0.0000 0.0000 -2.9061", "3.8027 -6.5865 0.0000", "-7.6055 0.0000 0.0000"], "supercell_matrices": {"84 sites": [[2, 1, 0], [2, -1, -1], [-2, 0, -1]]}}, "run_times": ["r²SCAN relaxation, force constants and local modes, in VASP, in the small cell (85 atoms): 1,010 s on 16 vCPUs (AMD EPYC).", "HSE06 relaxation and displacements, in VASP, in the small cell (85 atoms): 1,090 s on 16 vCPUs (AMD EPYC).", "PBEsol relaxation and displacements, in VASP, in the small cell (85 atoms): 242 s on 16 vCPUs (AMD EPYC).", "RPBE relaxation and displacements, in VASP, in the small cell (85 atoms): 211 s on 16 vCPUs (AMD EPYC).", "r²SCAN single point at another spin, in VASP, in the small cell (85 atoms): 114 s on 16 vCPUs (AMD EPYC)."]}